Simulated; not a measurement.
{"formula": "La5Sn2Se2", "space_group": "Cmce", "property": "Bader charges", "method": {"name": "r²SCAN+rVV10, with Bader's analysis of the density", "program": "our DFT code", "known_error": "In our tests on over 100 crystals, our DFT code's and VASP's mean charges of an element differed by 0.01 e in the median, and by about 0.3 e at most, in perchlorates, where our DFT code's match a calculation with all the electrons."}, "notes": ["Sites are numbered by element in the order of the structure's list, and are given only where an element's atoms differ by 0.05 e or more.", "A Bader charge is not an oxidation state: in a salt it's usually smaller, and in an alloy it also counts how the atoms share the space.", "Our own script averages the atoms' charges, and gives any maximum of the density on a bond between two like atoms of a non-metal or metalloid to those atoms.", "Electrons between the atoms, as in an electride, count as an atom's unless the density has a maximum there.", "The values leave out spin–orbit coupling."], "values": {"mean_charges_e": {"La": 1.25, "Sn": -1.61, "Se": -1.52}, "charges_of_unlike_sites_e": {"La1": 1.18, "La2": 1.27}, "mean_basin_volumes_Å3": {"La": 25.8, "Sn": 36.5, "Se": 33.8}}, "structure": {"cell": {"a": 15.488, "b": 8.278, "c": 8.416}, "sites": [["La", "4a", 0, 0, 0], ["La", "16g", 0.1439, 0.1728, 0.3373], ["Sn", "8f", 0, 0.1278, 0.6292], ["Se", "8d", 0.197, 0, 0]], "relaxed_in": "r²SCAN+rVV10", "starting_structure": "a guess, made by putting other elements into a known structure and scaling its cell"}, "ground_state": {"method": "r²SCAN+rVV10", "program": "our DFT code", "energy_above_hull_meV_per_atom": 104, "magnetic_order": "none"}, "run_times": {"this_property": ["Our DFT code, r²SCAN+rVV10 single point with Bader charges (18 atoms, 180 k-points): 37 s on 16 vCPUs (Intel Xeon)."]}}